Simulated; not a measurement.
{"series": "Wet etching by HF with H₃O⁺, with 3 further water molecules: Si(NH₂)₃ bound to SiH₃ through a bridge", "what_changes": "the bridge", "about": "These values are gathered from the members' own records, and the series may have further members that aren't given here. A pair of members is compared in the methods that have both. The methods disagree on it if two put it in opposite orders, each by more than any stated margin, and it's otherwise too close to tell if one is within that margin. Signs are counted likewise. A percentage is null where the mean size is within the margin. Agreement between methods doesn't show that they're right.", "quantities": [{"quantity": "the free-energy barrier at 25 °C, in kJ/mol, as the largest rise from the separate reactants, their complex or an intermediate", "methods_and_checks": ["Each cluster is a free molecule, whose name gives the bond that breaks after a dash, or as atoms 1 and 2 of its SMILES, and one step's rate isn't a film's etch rate. The functionals' values are def2-TZVPD single points by PySCF 2.15.1, in SMD water unless another continuum is named, on B3LYP-D4's structures, which a learned potential proposed, and with B3LYP-D4's vibrations. Any CCSD(T) is Psi4 1.11's DLPNO, with MP2's correction to the basis limit and ωB97M-V's solvation. The separate reactants are the cluster alone, and the etchant with its waters, each at 1 mol/L but for water, which is pure. Every method's barrier is along the path whose top is the lowest found by ωB97M-V, though it may start from a minimum beside that path, and every method's highest free energy is on that same path, which needn't be the lowest by the other methods. These calculations missed their check against measurements. ωB97M-V's barriers are 13 kJ/mol (17%) off on average for molecules in water, and order 49 of 53 clearly different pairs rightly, but its differences are about as far off as the measured ones are large. Against films' etch rates it's 27 kJ/mol (30%) off for Si, Ge and their compounds, and 44 (54%) too low for metals' oxides. It orders only 24 of 35 clear pairs of films rightly, and wrongly makes nitride faster than silica in dilute HF, and Ge slower than Si in H₂O₂.", "The etchant's parts start together, and the cost of bringing them together from a dilute bath is left out."]}, {"quantity": "the path's highest free energy above the separate reactants at 25 °C, in kJ/mol", "methods_and_checks": ["Each cluster is a free molecule, whose name gives the bond that breaks after a dash, or as atoms 1 and 2 of its SMILES, and one step's rate isn't a film's etch rate. The functionals' values are def2-TZVPD single points by PySCF 2.15.1, in SMD water unless another continuum is named, on B3LYP-D4's structures, which a learned potential proposed, and with B3LYP-D4's vibrations. Any CCSD(T) is Psi4 1.11's DLPNO, with MP2's correction to the basis limit and ωB97M-V's solvation. The separate reactants are the cluster alone, and the etchant with its waters, each at 1 mol/L but for water, which is pure. Every method's barrier is along the path whose top is the lowest found by ωB97M-V, though it may start from a minimum beside that path, and every method's highest free energy is on that same path, which needn't be the lowest by the other methods. These calculations missed their check against measurements. ωB97M-V's barriers are 13 kJ/mol (17%) off on average for molecules in water, and order 49 of 53 clearly different pairs rightly, but its differences are about as far off as the measured ones are large. Against films' etch rates it's 27 kJ/mol (30%) off for Si, Ge and their compounds, and 44 (54%) too low for metals' oxides. It orders only 24 of 35 clear pairs of films rightly, and wrongly makes nitride faster than silica in dilute HF, and Ge slower than Si in H₂O₂.", "The etchant's parts start together, and the cost of bringing them together from a dilute bath is left out."], "members": [{"member": "Si(NH₂)₃–OSiH₃", "ωB97M-V": -21.0, "PBE0-D3(BJ)": -20.0, "r²SCAN-D4": -22.1, "LC-ωPBE-D3(BJ)": -20.7, "ωB97M-V in C-PCM": -28.5}, {"member": "Si(NH₂)₃–NHSiH₃", "ωB97M-V": -27.4, "PBE0-D3(BJ)": -22.6, "r²SCAN-D4": -25.5, "LC-ωPBE-D3(BJ)": -26.1, "CCSD(T)": -23.8, "ωB97M-V in C-PCM": -28.6}, {"member": "Si(NH₂)₃–N(SiH₃)₂", "ωB97M-V": -21.7, "PBE0-D3(BJ)": -22.2, "r²SCAN-D4": -19.3, "LC-ωPBE-D3(BJ)": -26.6, "CCSD(T)": -19.6, "ωB97M-V in C-PCM": -24.9}], "agreement": {"margin": 4.0, "all methods": {"on_each_member's_sign": {"agree": 3, "disagree": 0}, "on_each_pair's_order": {"agree": 0, "disagree": 0, "too_close_to_tell": 3}}, "PBE0-D3(BJ) against ωB97M-V": {"on_each_member's_sign": {"agree": 3, "disagree": 0}, "on_each_pair's_order": {"agree": 0, "disagree": 0, "too_close_to_tell": 3}, "mean_difference": 1.77, "mean_absolute_difference_as_percent_of_the_mean_size": 9.0, "mean_absolute_difference_in_changes_between_members_as_percent_of_their_mean_size": 82.8}, "r²SCAN-D4 against ωB97M-V": {"on_each_member's_sign": {"agree": 3, "disagree": 0}, "on_each_pair's_order": {"agree": 1, "disagree": 0, "too_close_to_tell": 2}, "mean_difference": 1.07, "mean_absolute_difference_as_percent_of_the_mean_size": 7.7, "mean_absolute_difference_in_changes_between_members_as_percent_of_their_mean_size": 54.7}, "LC-ωPBE-D3(BJ) against ωB97M-V": {"on_each_member's_sign": {"agree": 3, "disagree": 0}, "on_each_pair's_order": {"agree": 1, "disagree": 0, "too_close_to_tell": 2}, "mean_difference": -1.1, "mean_absolute_difference_as_percent_of_the_mean_size": 9.3, "mean_absolute_difference_in_changes_between_members_as_percent_of_their_mean_size": 96.9}, "ωB97M-V in C-PCM against ωB97M-V": {"on_each_member's_sign": {"agree": 3, "disagree": 0}, "on_each_pair's_order": {"agree": 0, "disagree": 0, "too_close_to_tell": 3}, "mean_difference": -3.97, "mean_absolute_difference_as_percent_of_the_mean_size": 17.0, "mean_absolute_difference_in_changes_between_members_as_percent_of_their_mean_size": 98.4}, "CCSD(T) against ωB97M-V": {"on_each_member's_sign": {"agree": 2, "disagree": 0}, "on_each_pair's_order": {"agree": 1, "disagree": 0}, "mean_difference": 2.85, "mean_absolute_difference_as_percent_of_the_mean_size": 11.6, "mean_absolute_difference_in_changes_between_members_as_percent_of_their_mean_size": 26.3}}}]}